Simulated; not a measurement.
{"material": "amorphous Al₄₆Si₄₅Sr₉ oxynitride with 8% N", "family": "silicate, aluminate and oxynitride glasses", "design": {"Al": 46, "Mg": 0, "Sr": 9, "La": 0, "Y": 0, "Sc": 0, "Ta": 0, "Ti": 0, "nitrogen": 8}, "nominal_atomic_percent": {"Al": 17.59, "Si": 17.21, "Sr": 3.44, "O": 56.82, "N": 4.94}, "method": "One small cell of this glass, which a learned potential quenched from the melt. r²SCAN in the DFT code relaxed the atoms without spin, in a cell whose volume the potential had set, and HSE06 was run on the result. A gap lies between a cell's highest filled and lowest empty levels at Γ, so tail and defect states count. The formation energy is from the elements' crystals and O₂ and N₂ molecules, with no correction. The quench is many orders of magnitude faster than any real melt's, and the glass has no hydrogen or pores, so a deposited film may be denser or lighter. This composition may crystallise, unmix or lose nitrogen when it is really melted.", "check_against_measurements": "None of these values has been checked against measurements.", "atoms_in_the_cell": {"Al": 14, "N": 4, "O": 46, "Si": 14, "Sr": 3}, "shows_crystalline_order": false, "formation_energy_ev_per_atom": -2.898, "r2scan_gap_ev": 4.27, "hse06_gap_ev": 5.194, "relaxation": {"converged": true, "steps": 6, "energy_change_ev": -0.081, "largest_force_left_ev_per_angstrom": 0.05}, "structure_from_the_learned_potential": {"cubic_cell_side_angstrom": 10.259, "positions_angstrom": {"Al": [[5.656, 9.702, 1.443], [0.335, 4.883, 3.132], [10.128, 8.155, 0.413], [6.373, 6.8, 8.11], [2.775, 8.563, 1.003], [9.741, 0.849, 9.921], [5.321, 2.347, 1.693], [5.451, 3.781, 7.803], [2.245, 4.523, 7.728], [3.996, 3.45, 5.503], [0.597, 0.3, 2.065], [9.23, 2.721, 4.803], [1.483, 1.998, 4.425], [2.324, 0.713, 9.462]], "N": [[3.975, 9.361, 2.121], [2.371, 4.627, 9.561], [0.068, 1.434, 5.731], [2.92, 9.245, 9.575]], "O": [[6.569, 5.312, 4.412], [1.323, 9.216, 5.419], [2.05, 5.984, 6.746], [5.426, 0.962, 0.423], [5.026, 10.154, 8.284], [0.401, 3.251, 3.843], [8.077, 7.385, 4.432], [0.973, 4.961, 1.551], [1.126, 1.078, 0.419], [3.227, 8.778, 6.996], [9.989, 10.181, 3.564], [9.086, 9.224, 5.988], [6.119, 2.256, 8.338], [9.168, 1.052, 1.371], [9.757, 9.406, 9.507], [8.168, 1.876, 3.827], [2.822, 6.781, 1.02], [7.352, 6.385, 9.554], [9.496, 1.904, 8.524], [4.589, 1.617, 3.059], [8.904, 5.144, 3.186], [2.032, 0.916, 3.068], [7.011, 2.634, 1.689], [5.734, 3.283, 5.81], [8.387, 3.833, 5.868], [6.8, 6.384, 2.127], [2.901, 2.23, 5.245], [3.783, 3.889, 7.205], [1.146, 5.944, 4.212], [6.203, 8.352, 0.534], [0.614, 6.738, 9.827], [3.64, 2.077, 9.399], [5.095, 4.422, 9.381], [6.978, 7.825, 6.853], [3.796, 10.007, 4.717], [3.2, 7.431, 4.764], [0.864, 3.499, 7.323], [9.325, 6.733, 6.813], [8.74, 7.633, 1.223], [1.064, 8.896, 1.505], [4.812, 7.409, 8.493], [1.543, 0.864, 7.913], [4.144, 3.625, 1.329], [3.538, 4.937, 4.691], [6.94, 0.046, 2.419], [6.579, 5.129, 7.215]], "Si": [[7.71, 6.121, 3.496], [3.632, 0.344, 3.206], [2.934, 8.892, 5.436], [10.168, 10.041, 5.128], [5.158, 1.259, 9.096], [8.345, 7.737, 6.03], [0.438, 1.918, 7.386], [3.769, 3.799, 10.017], [1.696, 5.763, 0.376], [7.291, 7.199, 0.725], [6.893, 4.402, 5.713], [7.83, 1.38, 2.353], [4.062, 8.814, 8.41], [2.409, 6.032, 5.163]], "Sr": [[9.102, 4.828, 8.255], [0.821, 8.229, 7.731], [4.433, 5.977, 2.67]]}}, "structure_relaxed_by_dft": {"cubic_cell_side_angstrom": 10.259, "positions_angstrom": {"Al": [[5.665, 9.692, 1.437], [0.316, 4.876, 3.13], [10.12, 8.164, 0.433], [6.374, 6.81, 8.1], [2.774, 8.569, 0.995], [9.767, 0.849, 9.923], [5.336, 2.351, 1.685], [5.436, 3.776, 7.809], [2.24, 4.534, 7.728], [3.979, 3.454, 5.499], [0.605, 0.297, 2.065], [9.211, 2.706, 4.806], [1.483, 1.991, 4.434], [2.345, 0.726, 9.46]], "N": [[3.983, 9.353, 2.116], [2.37, 4.625, 9.563], [0.065, 1.427, 5.733], [2.92, 9.245, 9.565]], "O": [[6.587, 5.339, 4.421], [1.317, 9.237, 5.435], [2.043, 5.983, 6.749], [5.455, 0.958, 0.414], [5.049, 10.147, 8.274], [0.394, 3.242, 3.857], [8.145, 7.364, 4.413], [0.974, 4.98, 1.557], [1.151, 1.08, 0.422], [3.232, 8.777, 6.994], [9.993, 10.151, 3.56], [9.091, 9.202, 6.005], [6.132, 2.259, 8.326], [9.192, 1.057, 1.379], [9.754, 9.405, 9.516], [8.149, 1.862, 3.832], [2.841, 6.78, 1.013], [7.365, 6.406, 9.544], [9.512, 1.914, 8.533], [4.615, 1.598, 3.049], [8.874, 5.1, 3.138], [2.035, 0.915, 3.077], [7.027, 2.626, 1.681], [5.718, 3.302, 5.786], [8.379, 3.841, 5.864], [6.785, 6.391, 2.13], [2.88, 2.231, 5.281], [3.772, 3.884, 7.205], [1.101, 5.94, 4.228], [6.18, 8.334, 0.521], [0.62, 6.751, 9.835], [3.669, 2.08, 9.398], [5.094, 4.419, 9.39], [6.956, 7.793, 6.798], [3.789, 10.005, 4.714], [3.145, 7.439, 4.762], [0.86, 3.507, 7.316], [9.322, 6.725, 6.843], [8.737, 7.612, 1.24], [1.069, 8.893, 1.509], [4.814, 7.413, 8.496], [1.561, 0.895, 7.92], [4.141, 3.621, 1.338], [3.502, 4.934, 4.676], [6.966, 0.023, 2.385], [6.575, 5.114, 7.226]], "Si": [[7.725, 6.117, 3.474], [3.64, 0.338, 3.204], [2.918, 8.906, 5.44], [10.154, 10.036, 5.123], [5.188, 1.253, 9.094], [8.355, 7.712, 6.017], [0.447, 1.923, 7.39], [3.769, 3.795, 10.03], [1.698, 5.774, 0.379], [7.288, 7.202, 0.723], [6.883, 4.41, 5.709], [7.836, 1.37, 2.347], [4.07, 8.823, 8.403], [2.373, 6.028, 5.161]], "Sr": [[9.077, 4.809, 8.279], [0.811, 8.239, 7.748], [4.416, 6.122, 2.72]]}}, "run_times": ["a learned potential's quench at 7 K/ps in LAMMPS, 4 melts to a run, 4 runs (398 to 400 atoms): 2,632 to 2,789 s each on 4 vCPUs (Intel Xeon).", "a learned potential's quench of 6 small cells in LAMMPS (81 atoms): 232 s on 4 vCPUs (AMD EPYC).", "r²SCAN relaxation, 6 runs (78 to 81 atoms): 20 to 36 s each on 16 vCPUs (AMD EPYC, Intel Xeon).", "r²SCAN single point, 6 runs (78 to 81 atoms): 5 to 8 s each on 16 vCPUs (AMD EPYC, Intel Xeon).", "HSE06 single point, 6 runs (78 to 81 atoms): 13 to 31 s each on 16 vCPUs (AMD EPYC, Intel Xeon)."]}